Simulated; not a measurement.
{"series": "Thermal ALD from Co(acac)3 and SiH3Cl", "what_changes": "the film or its face", "about": "These values are gathered from the members' own records, and the series may have further members that aren't given here. A pair of members is compared in the methods that have both. The methods disagree on it if two put it in opposite orders, each by more than any stated margin, and it's otherwise too close to tell if one is within that margin. Signs are counted likewise. A percentage is null where the mean size is within the margin. Agreement between methods doesn't show that they're right.", "quantities": [{"quantity": "the lowest temperature at which one dose of the precursor by itself leaves a C atom a nm² in broken ligands, in K", "methods_and_checks": ["Our own mean-field simulations of thermal ALD on one face of the film, every 25 °C from 50 to 650 °C, with rate constants from plane-wave DFT: rev-vdW-DF2's structures and vibrations, and each functional's single points. Doses are 10 Pa of the precursor for 2 s and 100 Pa of each co-reactant for 10 s. optB88-vdW is close kin to rev-vdW-DF2, and RPBE has no dispersion, which can give a molecule a false barrier to landing. The model has only the film's own surface and buries free carbon only where a quantity says so, so it can miss the decomposition that ends a real window. It assumes that by-products never return, so that an uphill cycle can run, that a dose of Si or B limits itself, and that just one layer of a compound film can react in a cycle, and mixes freely. It also assumes that H and a co-reactant's own species don't crowd the precursor's, though in DFT's layers they do. Many windows rest on that, so a note gives rev-vdW-DF2's value with shared crowding where it differs. Each cycle has its own list of steps, whose choice can change a carbon-bearing precursor's growth hundreds of times, and decide whether there is any. A full layer can jam, since a step's products need their whole size in it, which can give a false lack of growth. Growth can be very sensitive to those sizes: making one residue 7% smaller cut one cycle's a hundredfold, and giving fragments that differ only in H their own sizes, in place of one, moved some onsets by over 200 K, in several functionals alike. Growth counts as the film's where it's near its composition, the precursor doesn't go on depositing with its residues, and no one foreign solid stays favoured, with over one atom a nm² of its foreign elements on the face, through all the doses (in unlimited growth, the precursor's) of the last cycle, or of most of the last ones where they swing. One usually is after some dose, so a real film may be impure. Growth doesn't count as self-limited where a longer dose of the precursor, or of a co-reactant with Al or Zn, was found to raise the deposit steeply, to several layers. All four functionals put every checked deposition from a halide, a carbonyl or RuO4 too far uphill, by about half of its enthalpy's mean size, so a lack of growth, or etching, may be false even where they agree. This model missed our pass mark against published processes (70% of each outcome right, and temperatures within 50 K, better than guessing their median and 75% in order). So did an earlier version, whose cases guided its changes. It ran at its own doses, on flat faces, and is fitted to no case, but wasn't built blind to any. Growth counted, self-limited or not, at any temperature that the paper tried, unless one foreign solid stayed favoured. The figures are rev-vdW-DF2's. Its new cases are too few for a pass. Of 6 processes that grew the metal, it grew it in 3, but all of those are just old cases with one more dose. In 6 that grew an oxide or a nitride, it grew no metal, but nothing else either. For 7 precursors, its temperatures of decomposition were a mean 219 K from the published ones (42% of the absolute temperature; +162 K with its sign), or 120 K (23%; +40 K) if their carbon can become graphite, against 85 K for guessing their median. Many of the published ones are only upper bounds, and one is disputed. On the old cases, which are no test of the changes, it grew the metal in 19 of the 24 that did (RPBE in 4, and rev-vdW-DF2 in 2 if every adsorbate crowds every other), and wrongly in 3 of the 11 that didn't. It was off by 78 K (16%; +58 K) in 18 lowest reported temperatures of growth, against 47 K for guessing, and by 267 K (50%; +255 K) in 8 of decomposition, or 126 K (24%; +37 K) with graphite, against 86 K. Temperatures outside 50 to 650 °C count as those ends, and without graphite 9 of the 15 precursors didn't decompose below 650 °C. Most of the processes that grew the metal burn the ligands of Ru, Rh or Ir, and none confirms the model's growth from a chloride, or of a silicide or an aluminide. The model also missed our pass mark on published processes for Co, Cu, Ni, Pt, W and four nitrides, with no silicide or aluminide among them. They were listed beforehand, but the model was then changed after runs on closely related cycles, and a few weren't calculated. In rev-vdW-DF2 it grew the metal in 13 of 15 that did (7 if every adsorbate crowds every other, and 4 in RPBE), though two of those were only a Cu precursor's own decomposition. The count stayed at 13 until more of nitrogen's steps were added, which made it 14, but that came after these results had been seen, so the gain is no test. It grew the metal in just 2 of 12 more that had been set aside as poorer tests. It grew a conducting nitride in 2 of 10 that did, and only from 450 °C. Of 28 that gave an oxide, another nitride or nothing, it wrongly grew the conductor in 11 (4 with that crowding), and nothing in 14. With O₂ or O₃ as the only co-reactant, all 12 processes of Co, Cu, Ni and W really gave oxides, but it gave the metal in 7. It was off by a mean 122 K (23% of the absolute temperature; +89 K with its sign) in 11 lowest reported temperatures of growth, most of all on the nitrides, against 79 K for guessing their median. In 11 temperatures of decomposition, many only bounds and none on Cu or Ni, it was off by 264 K (51%; +264 K), or 135 K (26%; +84 K) with graphite, against 66 K. Those figures count as 650 °C the 2 that didn't grow below that, and the 7 that didn't decompose (1 with graphite)."], "members": [{"member": "CoSi(100)", "note": "None up to 923 K in RPBE. Perhaps lower in rev-vdW-DF2, r²SCAN+rVV10 and optB88-vdW. The precursor's carbon has no sink in the model's main runs, so any that stays shuts the face, and limits the growth by assumption. A lack of deposition by the precursor alone, or a window's upper end, is therefore no sign that it's stable. In the other limit, if its carbon can also become graphite with no barrier, which may be too easy, the precursor alone first goes on depositing at 325 °C in rev-vdW-DF2. Only bare C atoms and chains become graphite, so any other fragments can jam the face, and delay that by over 100 K.", "rev-vdW-DF2": 323.0, "r²SCAN+rVV10": 323.0, "optB88-vdW": 323.0}, {"member": "CoSi₂(110)", "note": "None up to 923 K in RPBE. Perhaps lower in rev-vdW-DF2, r²SCAN+rVV10 and optB88-vdW. The precursor's carbon has no sink in the model's main runs, so any that stays shuts the face, and limits the growth by assumption. A lack of deposition by the precursor alone, or a window's upper end, is therefore no sign that it's stable. In the other limit, if its carbon can also become graphite with no barrier, which may be too easy, the precursor alone still stops up to 650 °C in rev-vdW-DF2. Other residues, or fragments that don't reach bare C, can still shut the face, so that is no sign of stability either.", "rev-vdW-DF2": 323.0, "r²SCAN+rVV10": 323.0, "optB88-vdW": 323.0}, {"member": "CoSi₂(111)", "note": "None up to 923 K in RPBE. Perhaps lower in rev-vdW-DF2, r²SCAN+rVV10 and optB88-vdW. Any metal from the precursor by itself grows at this compound face's rates, though it would soon cover the face, so such growth may be false. The precursor's carbon has no sink in the model's main runs, so any that stays shuts the face, and limits the growth by assumption. A lack of deposition by the precursor alone, or a window's upper end, is therefore no sign that it's stable. In the other limit, if its carbon can also become graphite with no barrier, which may be too easy, the precursor alone still stops up to 650 °C in rev-vdW-DF2. Other residues, or fragments that don't reach bare C, can still shut the face, so that is no sign of stability either.", "rev-vdW-DF2": 323.0, "r²SCAN+rVV10": 323.0, "optB88-vdW": 323.0}], "agreement": {"margin": 25.0, "all methods": {"on_each_member's_sign": {"agree": 3, "disagree": 0}, "on_each_pair's_order": {"agree": 0, "disagree": 0, "too_close_to_tell": 3}}, "r²SCAN+rVV10 against rev-vdW-DF2": {"on_each_member's_sign": {"agree": 3, "disagree": 0}, "on_each_pair's_order": {"agree": 0, "disagree": 0, "too_close_to_tell": 3}, "mean_difference": 0.0, "mean_absolute_difference_as_percent_of_the_mean_size": 0.0, "mean_absolute_difference_in_changes_between_members_as_percent_of_their_mean_size": null}, "optB88-vdW against rev-vdW-DF2": {"on_each_member's_sign": {"agree": 3, "disagree": 0}, "on_each_pair's_order": {"agree": 0, "disagree": 0, "too_close_to_tell": 3}, "mean_difference": 0.0, "mean_absolute_difference_as_percent_of_the_mean_size": 0.0, "mean_absolute_difference_in_changes_between_members_as_percent_of_their_mean_size": null}}}, {"quantity": "the width of the film's window of self-limited growth up to 400 °C, in K (25 for each temperature in it)", "methods_and_checks": ["Our own mean-field simulations of thermal ALD on one face of the film, every 25 °C from 50 to 650 °C, with rate constants from plane-wave DFT: rev-vdW-DF2's structures and vibrations, and each functional's single points. Doses are 10 Pa of the precursor for 2 s and 100 Pa of each co-reactant for 10 s. optB88-vdW is close kin to rev-vdW-DF2, and RPBE has no dispersion, which can give a molecule a false barrier to landing. The model has only the film's own surface and buries free carbon only where a quantity says so, so it can miss the decomposition that ends a real window. It assumes that by-products never return, so that an uphill cycle can run, that a dose of Si or B limits itself, and that just one layer of a compound film can react in a cycle, and mixes freely. It also assumes that H and a co-reactant's own species don't crowd the precursor's, though in DFT's layers they do. Many windows rest on that, so a note gives rev-vdW-DF2's value with shared crowding where it differs. Each cycle has its own list of steps, whose choice can change a carbon-bearing precursor's growth hundreds of times, and decide whether there is any. A full layer can jam, since a step's products need their whole size in it, which can give a false lack of growth. Growth can be very sensitive to those sizes: making one residue 7% smaller cut one cycle's a hundredfold, and giving fragments that differ only in H their own sizes, in place of one, moved some onsets by over 200 K, in several functionals alike. Growth counts as the film's where it's near its composition, the precursor doesn't go on depositing with its residues, and no one foreign solid stays favoured, with over one atom a nm² of its foreign elements on the face, through all the doses (in unlimited growth, the precursor's) of the last cycle, or of most of the last ones where they swing. One usually is after some dose, so a real film may be impure. Growth doesn't count as self-limited where a longer dose of the precursor, or of a co-reactant with Al or Zn, was found to raise the deposit steeply, to several layers. All four functionals put every checked deposition from a halide, a carbonyl or RuO4 too far uphill, by about half of its enthalpy's mean size, so a lack of growth, or etching, may be false even where they agree. This model missed our pass mark against published processes (70% of each outcome right, and temperatures within 50 K, better than guessing their median and 75% in order). So did an earlier version, whose cases guided its changes. It ran at its own doses, on flat faces, and is fitted to no case, but wasn't built blind to any. Growth counted, self-limited or not, at any temperature that the paper tried, unless one foreign solid stayed favoured. The figures are rev-vdW-DF2's. Its new cases are too few for a pass. Of 6 processes that grew the metal, it grew it in 3, but all of those are just old cases with one more dose. In 6 that grew an oxide or a nitride, it grew no metal, but nothing else either. For 7 precursors, its temperatures of decomposition were a mean 219 K from the published ones (42% of the absolute temperature; +162 K with its sign), or 120 K (23%; +40 K) if their carbon can become graphite, against 85 K for guessing their median. Many of the published ones are only upper bounds, and one is disputed. On the old cases, which are no test of the changes, it grew the metal in 19 of the 24 that did (RPBE in 4, and rev-vdW-DF2 in 2 if every adsorbate crowds every other), and wrongly in 3 of the 11 that didn't. It was off by 78 K (16%; +58 K) in 18 lowest reported temperatures of growth, against 47 K for guessing, and by 267 K (50%; +255 K) in 8 of decomposition, or 126 K (24%; +37 K) with graphite, against 86 K. Temperatures outside 50 to 650 °C count as those ends, and without graphite 9 of the 15 precursors didn't decompose below 650 °C. Most of the processes that grew the metal burn the ligands of Ru, Rh or Ir, and none confirms the model's growth from a chloride, or of a silicide or an aluminide. The model also missed our pass mark on published processes for Co, Cu, Ni, Pt, W and four nitrides, with no silicide or aluminide among them. They were listed beforehand, but the model was then changed after runs on closely related cycles, and a few weren't calculated. In rev-vdW-DF2 it grew the metal in 13 of 15 that did (7 if every adsorbate crowds every other, and 4 in RPBE), though two of those were only a Cu precursor's own decomposition. The count stayed at 13 until more of nitrogen's steps were added, which made it 14, but that came after these results had been seen, so the gain is no test. It grew the metal in just 2 of 12 more that had been set aside as poorer tests. It grew a conducting nitride in 2 of 10 that did, and only from 450 °C. Of 28 that gave an oxide, another nitride or nothing, it wrongly grew the conductor in 11 (4 with that crowding), and nothing in 14. With O₂ or O₃ as the only co-reactant, all 12 processes of Co, Cu, Ni and W really gave oxides, but it gave the metal in 7. It was off by a mean 122 K (23% of the absolute temperature; +89 K with its sign) in 11 lowest reported temperatures of growth, most of all on the nitrides, against 79 K for guessing their median. In 11 temperatures of decomposition, many only bounds and none on Cu or Ni, it was off by 264 K (51%; +264 K), or 135 K (26%; +84 K) with graphite, against 66 K. Those figures count as 650 °C the 2 that didn't grow below that, and the 7 that didn't decompose (1 with graphite)."], "members": [{"member": "CoSi(100)", "note": "The precursor's carbon has no sink in the model's main runs, so any that stays shuts the face, and limits the growth by assumption. A lack of deposition by the precursor alone, or a window's upper end, is therefore no sign that it's stable. In the other limit, if its carbon can also become graphite with no barrier, which may be too easy, the precursor alone first goes on depositing at 325 °C in rev-vdW-DF2. Only bare C atoms and chains become graphite, so any other fragments can jam the face, and delay that by over 100 K.", "rev-vdW-DF2": 0.0, "r²SCAN+rVV10": 0.0, "optB88-vdW": 0.0, "RPBE": 0.0}, {"member": "CoSi₂(110)", "note": "The precursor's carbon has no sink in the model's main runs, so any that stays shuts the face, and limits the growth by assumption. A lack of deposition by the precursor alone, or a window's upper end, is therefore no sign that it's stable. In the other limit, if its carbon can also become graphite with no barrier, which may be too easy, the precursor alone still stops up to 650 °C in rev-vdW-DF2. Other residues, or fragments that don't reach bare C, can still shut the face, so that is no sign of stability either. Near or below the simulated amounts of SiCl*, DFT's layers rebuild the face or react, so their saturation is unsure, and a real face may go on reacting.", "rev-vdW-DF2": 0.0, "r²SCAN+rVV10": 0.0, "optB88-vdW": 0.0, "RPBE": 0.0}, {"member": "CoSi₂(111)", "note": "Any metal from the precursor by itself grows at this compound face's rates, though it would soon cover the face, so such growth may be false. The precursor's carbon has no sink in the model's main runs, so any that stays shuts the face, and limits the growth by assumption. A lack of deposition by the precursor alone, or a window's upper end, is therefore no sign that it's stable. In the other limit, if its carbon can also become graphite with no barrier, which may be too easy, the precursor alone still stops up to 650 °C in rev-vdW-DF2. Other residues, or fragments that don't reach bare C, can still shut the face, so that is no sign of stability either.", "rev-vdW-DF2": 0.0, "r²SCAN+rVV10": 0.0, "optB88-vdW": 0.0, "RPBE": 0.0}], "agreement": {"margin": 25.0, "all methods but RPBE": {"on_each_member's_sign": {"agree": 0, "disagree": 0, "too_close_to_tell": 3}, "on_each_pair's_order": {"agree": 0, "disagree": 0, "too_close_to_tell": 3}}, "all methods": {"on_each_member's_sign": {"agree": 0, "disagree": 0, "too_close_to_tell": 3}, "on_each_pair's_order": {"agree": 0, "disagree": 0, "too_close_to_tell": 3}}, "r²SCAN+rVV10 against rev-vdW-DF2": {"on_each_member's_sign": {"agree": 0, "disagree": 0, "too_close_to_tell": 3}, "on_each_pair's_order": {"agree": 0, "disagree": 0, "too_close_to_tell": 3}, "mean_difference": 0.0, "mean_absolute_difference_as_percent_of_the_mean_size": null, "mean_absolute_difference_in_changes_between_members_as_percent_of_their_mean_size": null}, "optB88-vdW against rev-vdW-DF2": {"on_each_member's_sign": {"agree": 0, "disagree": 0, "too_close_to_tell": 3}, "on_each_pair's_order": {"agree": 0, "disagree": 0, "too_close_to_tell": 3}, "mean_difference": 0.0, "mean_absolute_difference_as_percent_of_the_mean_size": null, "mean_absolute_difference_in_changes_between_members_as_percent_of_their_mean_size": null}, "RPBE against rev-vdW-DF2": {"on_each_member's_sign": {"agree": 0, "disagree": 0, "too_close_to_tell": 3}, "on_each_pair's_order": {"agree": 0, "disagree": 0, "too_close_to_tell": 3}, "mean_difference": 0.0, "mean_absolute_difference_as_percent_of_the_mean_size": null, "mean_absolute_difference_in_changes_between_members_as_percent_of_their_mean_size": null}}}]}